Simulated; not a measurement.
{"series": "Thermal ALD from Ni(acac)2 and SiH3Cl", "what_changes": "the film or its face", "about": "These values are gathered from the members' own records, and the series may have further members that aren't given here. A pair of members is compared in the methods that have both. The methods disagree on it if two put it in opposite orders, each by more than any stated margin, and it's otherwise too close to tell if one is within that margin. Signs are counted likewise. A percentage is null where the mean size is within the margin. Agreement between methods doesn't show that they're right.", "quantities": [{"quantity": "the lowest temperature at which one dose of the precursor by itself leaves a C atom a nm² in broken ligands, in K", "methods_and_checks": ["Our own mean-field simulations of thermal ALD on one face of the film, every 25 °C from 50 to 650 °C, with rate constants from plane-wave DFT: rev-vdW-DF2's structures and vibrations, and each functional's single points. Doses are 10 Pa of the precursor for 2 s and 100 Pa of each co-reactant for 10 s. optB88-vdW is close kin to rev-vdW-DF2, and RPBE has no dispersion, which can give a molecule a false barrier to landing. The model has only the film's own surface and buries free carbon only where a quantity says so, so it can miss the decomposition that ends a real window. It assumes that by-products never return, so that an uphill cycle can run, that a dose of Si or B limits itself, and that just one layer of a compound film can react in a cycle, and mixes freely. It also assumes that H and a co-reactant's own species don't crowd the precursor's, though in DFT's layers they do. Many windows rest on that, so a note gives rev-vdW-DF2's value with shared crowding where it differs. Each cycle has its own list of steps, whose choice can change a carbon-bearing precursor's growth hundreds of times, and decide whether there is any. A full layer can jam, since a step's products need their whole size in it, which can give a false lack of growth. Growth can be very sensitive to those sizes: making one residue 7% smaller cut one cycle's a hundredfold, and giving fragments that differ only in H their own sizes, in place of one, moved some onsets by over 200 K, in several functionals alike. Growth counts as the film's where it's near its composition, the precursor doesn't go on depositing with its residues, and no one foreign solid stays favoured, with over one atom a nm² of its foreign elements on the face, through all the doses (in unlimited growth, the precursor's) of the last cycle, or of most of the last ones where they swing. One usually is after some dose, so a real film may be impure. Growth doesn't count as self-limited where a longer dose of the precursor, or of a co-reactant with Al or Zn, was found to raise the deposit steeply, to several layers. All four functionals put every checked deposition from a halide, a carbonyl or RuO4 too far uphill, by about half of its enthalpy's mean size, so a lack of growth, or etching, may be false even where they agree. This model missed our pass mark against published processes (70% of each outcome right, and temperatures within 50 K, better than guessing their median and 75% in order). So did an earlier version, whose cases guided its changes. It ran at its own doses, on flat faces, and is fitted to no case, but wasn't built blind to any. Growth counted, self-limited or not, at any temperature that the paper tried, unless one foreign solid stayed favoured. The figures are rev-vdW-DF2's. Its new cases are too few for a pass. Of 6 processes that grew the metal, it grew it in 3, but all of those are just old cases with one more dose. In 6 that grew an oxide or a nitride, it grew no metal, but nothing else either. For 7 precursors, its temperatures of decomposition were a mean 219 K from the published ones (42% of the absolute temperature; +162 K with its sign), or 120 K (23%; +40 K) if their carbon can become graphite, against 85 K for guessing their median. Many of the published ones are only upper bounds, and one is disputed. On the old cases, which are no test of the changes, it grew the metal in 19 of the 24 that did (RPBE in 4, and rev-vdW-DF2 in 2 if every adsorbate crowds every other), and wrongly in 3 of the 11 that didn't. It was off by 78 K (16%; +58 K) in 18 lowest reported temperatures of growth, against 47 K for guessing, and by 267 K (50%; +255 K) in 8 of decomposition, or 126 K (24%; +37 K) with graphite, against 86 K. Temperatures outside 50 to 650 °C count as those ends, and without graphite 9 of the 15 precursors didn't decompose below 650 °C. Most of the processes that grew the metal burn the ligands of Ru, Rh or Ir, and none confirms the model's growth from a chloride, or of a silicide or an aluminide. The model also missed our pass mark on published processes for Co, Cu, Ni, Pt, W and four nitrides, with no silicide or aluminide among them. They were listed beforehand, but the model was then changed after runs on closely related cycles, and a few weren't calculated. In rev-vdW-DF2 it grew the metal in 13 of 15 that did (7 if every adsorbate crowds every other, and 4 in RPBE), though two of those were only a Cu precursor's own decomposition. The count stayed at 13 until more of nitrogen's steps were added, which made it 14, but that came after these results had been seen, so the gain is no test. It grew the metal in just 2 of 12 more that had been set aside as poorer tests. It grew a conducting nitride in 2 of 10 that did, and only from 450 °C. Of 28 that gave an oxide, another nitride or nothing, it wrongly grew the conductor in 11 (4 with that crowding), and nothing in 14. With O₂ or O₃ as the only co-reactant, all 12 processes of Co, Cu, Ni and W really gave oxides, but it gave the metal in 7. It was off by a mean 122 K (23% of the absolute temperature; +89 K with its sign) in 11 lowest reported temperatures of growth, most of all on the nitrides, against 79 K for guessing their median. In 11 temperatures of decomposition, many only bounds and none on Cu or Ni, it was off by 264 K (51%; +264 K), or 135 K (26%; +84 K) with graphite, against 66 K. Those figures count as 650 °C the 2 that didn't grow below that, and the 7 that didn't decompose (1 with graphite)."], "members": [{"member": "NiSi(010)", "note": "Perhaps lower in rev-vdW-DF2, r²SCAN+rVV10, optB88-vdW and RPBE. With shared crowding, 398 K. As the precursor lands, a ligand already lets go of much of its hold on the metal, so its binding includes that, and its first barriers aren't those of the whole molecule. Whether a search finds such a form is partly chance, and can make similar precursors' binding differ by over 2 eV. The precursor's carbon has no sink in the model's main runs, so any that stays shuts the face, and limits the growth by assumption. A lack of deposition by the precursor alone, or a window's upper end, is therefore no sign that it's stable. In the other limit, if its carbon can also become graphite with no barrier, which may be too easy, the precursor alone still stops up to 650 °C in rev-vdW-DF2. Other residues, or fragments that don't reach bare C, can still shut the face, so that is no sign of stability either. Near or below the simulated amounts of O*, DFT's layers rebuild the face or react, so their saturation is unsure, and a real face may go on reacting.", "rev-vdW-DF2": 323.0, "r²SCAN+rVV10": 323.0, "optB88-vdW": 323.0, "RPBE": 323.0}, {"member": "NiSi(111)", "note": "None up to 923 K in RPBE. Perhaps lower in rev-vdW-DF2, r²SCAN+rVV10 and optB88-vdW. Any metal from the precursor by itself grows at this compound face's rates, though it would soon cover the face, so such growth may be false. The precursor's carbon has no sink in the model's main runs, so any that stays shuts the face, and limits the growth by assumption. A lack of deposition by the precursor alone, or a window's upper end, is therefore no sign that it's stable. In the other limit, if its carbon can also become graphite with no barrier, which may be too easy, the precursor alone still stops up to 650 °C in rev-vdW-DF2. Other residues, or fragments that don't reach bare C, can still shut the face, so that is no sign of stability either. Near or below the simulated amounts of O*, DFT's layers rebuild the face or react, so their saturation is unsure, and a real face may go on reacting.", "rev-vdW-DF2": 323.0, "r²SCAN+rVV10": 323.0, "optB88-vdW": 323.0}, {"member": "NiSi₂(111)", "note": "None up to 923 K in RPBE. Perhaps lower in rev-vdW-DF2, r²SCAN+rVV10 and optB88-vdW. The precursor's carbon has no sink in the model's main runs, so any that stays shuts the face, and limits the growth by assumption. A lack of deposition by the precursor alone, or a window's upper end, is therefore no sign that it's stable. In the other limit, if its carbon can also become graphite with no barrier, which may be too easy, the precursor alone still stops up to 650 °C in rev-vdW-DF2. Other residues, or fragments that don't reach bare C, can still shut the face, so that is no sign of stability either. Near or below the simulated amounts of O*, DFT's layers rebuild the face or react, so their saturation is unsure, and a real face may go on reacting.", "rev-vdW-DF2": 323.0, "r²SCAN+rVV10": 323.0, "optB88-vdW": 323.0}], "agreement": {"margin": 25.0, "all methods but RPBE": {"on_each_member's_sign": {"agree": 3, "disagree": 0}, "on_each_pair's_order": {"agree": 0, "disagree": 0, "too_close_to_tell": 3}}, "all methods": {"on_each_member's_sign": {"agree": 3, "disagree": 0}, "on_each_pair's_order": {"agree": 0, "disagree": 0, "too_close_to_tell": 3}}, "r²SCAN+rVV10 against rev-vdW-DF2": {"on_each_member's_sign": {"agree": 3, "disagree": 0}, "on_each_pair's_order": {"agree": 0, "disagree": 0, "too_close_to_tell": 3}, "mean_difference": 0.0, "mean_absolute_difference_as_percent_of_the_mean_size": 0.0, "mean_absolute_difference_in_changes_between_members_as_percent_of_their_mean_size": null}, "optB88-vdW against rev-vdW-DF2": {"on_each_member's_sign": {"agree": 3, "disagree": 0}, "on_each_pair's_order": {"agree": 0, "disagree": 0, "too_close_to_tell": 3}, "mean_difference": 0.0, "mean_absolute_difference_as_percent_of_the_mean_size": 0.0, "mean_absolute_difference_in_changes_between_members_as_percent_of_their_mean_size": null}}}, {"quantity": "the width of the film's window of self-limited growth up to 400 °C, in K (25 for each temperature in it)", "methods_and_checks": ["Our own mean-field simulations of thermal ALD on one face of the film, every 25 °C from 50 to 650 °C, with rate constants from plane-wave DFT: rev-vdW-DF2's structures and vibrations, and each functional's single points. Doses are 10 Pa of the precursor for 2 s and 100 Pa of each co-reactant for 10 s. optB88-vdW is close kin to rev-vdW-DF2, and RPBE has no dispersion, which can give a molecule a false barrier to landing. The model has only the film's own surface and buries free carbon only where a quantity says so, so it can miss the decomposition that ends a real window. It assumes that by-products never return, so that an uphill cycle can run, that a dose of Si or B limits itself, and that just one layer of a compound film can react in a cycle, and mixes freely. It also assumes that H and a co-reactant's own species don't crowd the precursor's, though in DFT's layers they do. Many windows rest on that, so a note gives rev-vdW-DF2's value with shared crowding where it differs. Each cycle has its own list of steps, whose choice can change a carbon-bearing precursor's growth hundreds of times, and decide whether there is any. A full layer can jam, since a step's products need their whole size in it, which can give a false lack of growth. Growth can be very sensitive to those sizes: making one residue 7% smaller cut one cycle's a hundredfold, and giving fragments that differ only in H their own sizes, in place of one, moved some onsets by over 200 K, in several functionals alike. Growth counts as the film's where it's near its composition, the precursor doesn't go on depositing with its residues, and no one foreign solid stays favoured, with over one atom a nm² of its foreign elements on the face, through all the doses (in unlimited growth, the precursor's) of the last cycle, or of most of the last ones where they swing. One usually is after some dose, so a real film may be impure. Growth doesn't count as self-limited where a longer dose of the precursor, or of a co-reactant with Al or Zn, was found to raise the deposit steeply, to several layers. All four functionals put every checked deposition from a halide, a carbonyl or RuO4 too far uphill, by about half of its enthalpy's mean size, so a lack of growth, or etching, may be false even where they agree. This model missed our pass mark against published processes (70% of each outcome right, and temperatures within 50 K, better than guessing their median and 75% in order). So did an earlier version, whose cases guided its changes. It ran at its own doses, on flat faces, and is fitted to no case, but wasn't built blind to any. Growth counted, self-limited or not, at any temperature that the paper tried, unless one foreign solid stayed favoured. The figures are rev-vdW-DF2's. Its new cases are too few for a pass. Of 6 processes that grew the metal, it grew it in 3, but all of those are just old cases with one more dose. In 6 that grew an oxide or a nitride, it grew no metal, but nothing else either. For 7 precursors, its temperatures of decomposition were a mean 219 K from the published ones (42% of the absolute temperature; +162 K with its sign), or 120 K (23%; +40 K) if their carbon can become graphite, against 85 K for guessing their median. Many of the published ones are only upper bounds, and one is disputed. On the old cases, which are no test of the changes, it grew the metal in 19 of the 24 that did (RPBE in 4, and rev-vdW-DF2 in 2 if every adsorbate crowds every other), and wrongly in 3 of the 11 that didn't. It was off by 78 K (16%; +58 K) in 18 lowest reported temperatures of growth, against 47 K for guessing, and by 267 K (50%; +255 K) in 8 of decomposition, or 126 K (24%; +37 K) with graphite, against 86 K. Temperatures outside 50 to 650 °C count as those ends, and without graphite 9 of the 15 precursors didn't decompose below 650 °C. Most of the processes that grew the metal burn the ligands of Ru, Rh or Ir, and none confirms the model's growth from a chloride, or of a silicide or an aluminide. The model also missed our pass mark on published processes for Co, Cu, Ni, Pt, W and four nitrides, with no silicide or aluminide among them. They were listed beforehand, but the model was then changed after runs on closely related cycles, and a few weren't calculated. In rev-vdW-DF2 it grew the metal in 13 of 15 that did (7 if every adsorbate crowds every other, and 4 in RPBE), though two of those were only a Cu precursor's own decomposition. The count stayed at 13 until more of nitrogen's steps were added, which made it 14, but that came after these results had been seen, so the gain is no test. It grew the metal in just 2 of 12 more that had been set aside as poorer tests. It grew a conducting nitride in 2 of 10 that did, and only from 450 °C. Of 28 that gave an oxide, another nitride or nothing, it wrongly grew the conductor in 11 (4 with that crowding), and nothing in 14. With O₂ or O₃ as the only co-reactant, all 12 processes of Co, Cu, Ni and W really gave oxides, but it gave the metal in 7. It was off by a mean 122 K (23% of the absolute temperature; +89 K with its sign) in 11 lowest reported temperatures of growth, most of all on the nitrides, against 79 K for guessing their median. In 11 temperatures of decomposition, many only bounds and none on Cu or Ni, it was off by 264 K (51%; +264 K), or 135 K (26%; +84 K) with graphite, against 66 K. Those figures count as 650 °C the 2 that didn't grow below that, and the 7 that didn't decompose (1 with graphite)."], "members": [{"member": "NiSi(010)", "note": "With shared crowding, 25 K. As the precursor lands, a ligand already lets go of much of its hold on the metal, so its binding includes that, and its first barriers aren't those of the whole molecule. Whether a search finds such a form is partly chance, and can make similar precursors' binding differ by over 2 eV. The precursor's carbon has no sink in the model's main runs, so any that stays shuts the face, and limits the growth by assumption. A lack of deposition by the precursor alone, or a window's upper end, is therefore no sign that it's stable. In the other limit, if its carbon can also become graphite with no barrier, which may be too easy, the precursor alone still stops up to 650 °C in rev-vdW-DF2. Other residues, or fragments that don't reach bare C, can still shut the face, so that is no sign of stability either. Near or below the simulated amounts of O*, DFT's layers rebuild the face or react, so their saturation is unsure, and a real face may go on reacting.", "rev-vdW-DF2": 0.0, "r²SCAN+rVV10": 0.0, "optB88-vdW": 0.0, "RPBE": 0.0}, {"member": "NiSi(111)", "note": "Any metal from the precursor by itself grows at this compound face's rates, though it would soon cover the face, so such growth may be false. The precursor's carbon has no sink in the model's main runs, so any that stays shuts the face, and limits the growth by assumption. A lack of deposition by the precursor alone, or a window's upper end, is therefore no sign that it's stable. In the other limit, if its carbon can also become graphite with no barrier, which may be too easy, the precursor alone still stops up to 650 °C in rev-vdW-DF2. Other residues, or fragments that don't reach bare C, can still shut the face, so that is no sign of stability either. Near or below the simulated amounts of O*, DFT's layers rebuild the face or react, so their saturation is unsure, and a real face may go on reacting.", "rev-vdW-DF2": 0.0, "r²SCAN+rVV10": 0.0, "optB88-vdW": 0.0, "RPBE": 0.0}, {"member": "NiSi₂(111)", "note": "The precursor's carbon has no sink in the model's main runs, so any that stays shuts the face, and limits the growth by assumption. A lack of deposition by the precursor alone, or a window's upper end, is therefore no sign that it's stable. In the other limit, if its carbon can also become graphite with no barrier, which may be too easy, the precursor alone still stops up to 650 °C in rev-vdW-DF2. Other residues, or fragments that don't reach bare C, can still shut the face, so that is no sign of stability either. Near or below the simulated amounts of Cl* and O*, DFT's layers rebuild the face or react, so their saturation is unsure, and a real face may go on reacting.", "rev-vdW-DF2": 0.0, "r²SCAN+rVV10": 0.0, "optB88-vdW": 0.0, "RPBE": 0.0}], "agreement": {"margin": 25.0, "all methods but RPBE": {"on_each_member's_sign": {"agree": 0, "disagree": 0, "too_close_to_tell": 3}, "on_each_pair's_order": {"agree": 0, "disagree": 0, "too_close_to_tell": 3}}, "all methods": {"on_each_member's_sign": {"agree": 0, "disagree": 0, "too_close_to_tell": 3}, "on_each_pair's_order": {"agree": 0, "disagree": 0, "too_close_to_tell": 3}}, "r²SCAN+rVV10 against rev-vdW-DF2": {"on_each_member's_sign": {"agree": 0, "disagree": 0, "too_close_to_tell": 3}, "on_each_pair's_order": {"agree": 0, "disagree": 0, "too_close_to_tell": 3}, "mean_difference": 0.0, "mean_absolute_difference_as_percent_of_the_mean_size": null, "mean_absolute_difference_in_changes_between_members_as_percent_of_their_mean_size": null}, "optB88-vdW against rev-vdW-DF2": {"on_each_member's_sign": {"agree": 0, "disagree": 0, "too_close_to_tell": 3}, "on_each_pair's_order": {"agree": 0, "disagree": 0, "too_close_to_tell": 3}, "mean_difference": 0.0, "mean_absolute_difference_as_percent_of_the_mean_size": null, "mean_absolute_difference_in_changes_between_members_as_percent_of_their_mean_size": null}, "RPBE against rev-vdW-DF2": {"on_each_member's_sign": {"agree": 0, "disagree": 0, "too_close_to_tell": 3}, "on_each_pair's_order": {"agree": 0, "disagree": 0, "too_close_to_tell": 3}, "mean_difference": 0.0, "mean_absolute_difference_as_percent_of_the_mean_size": null, "mean_absolute_difference_in_changes_between_members_as_percent_of_their_mean_size": null}}}]}